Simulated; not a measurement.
{"material": "Pbca ZnAs(100) on Pnna GeAsSe(001)", "family": "junctions of semiconductors and insulators", "design": {"substrate": "GeAsSe", "film": "ZnAs", "fit": 1}, "method": "One abrupt interface between two stoichiometric slabs in vacuum, at 0 K, with the film strained to the substrate. Indices are on the axes of each space group's standard setting. Each crystal was relaxed beforehand in r²SCAN+rVV10 in VASP. The learned potential PET-MAD ranked its faces and endings, and with D3 chose the arrangement, and but for magnetic metals and some other magnets set the film's thinning and inner displacements and each slab's far face, which DFT holds as they are. r²SCAN+rVV10 in our DFT code (PAW, 480 eV, dipole correction) relaxed up to 6 Å on each side of the interface, and the same atoms of each slab alone, for up to three pairs of endings. The values are those of the pair with the highest work of separation less the cost of its two cuts, which is the potential's less what the bare slabs gain in DFT. Band edges are those of the unstrained bulk crystals in HSE06, plus any spin–orbit shift, lined up by the atoms' potentials in each slab's middle, and followed to the interface along any field there. The spin–orbit shifts of GeAsSe and ZnAs are from r²SCAN in VASP.", "check_against_measurements": {"summary": "The valence offsets were compared with published measurements on 103 pairs, whatever face was measured, and the conduction offsets on 40, many of them derived from measured gaps. They were 0.91 and 0.93 eV off (root mean square). Half of the valence offsets were within 0.38 eV, but 19 missed by over 1 eV, and the worst by 3.9 eV. Sorted afterwards, those with a face that is said to be made neutral by a partly filled plane, or with a warning of a field, did no better than predicting no change, and those with a gap of over 6 eV were about 1.2 eV off. The work and the dipole are unchecked. About a fifth of the library was added after this comparison: most of its magnets, ordered alloys and semimetals, every crystal of over 24 atoms, and those with Pr, Nd or a noble gas.", "properties": {"valence offset": {"bar": "missed, with a mean error in a change of 0.92 eV, against a bar of 0.35 and 1.76 for predicting no change", "least_change_taken_as_resolved": "0.95 eV"}, "conduction offset": {"bar": "missed, with a mean error in a change of 0.70 eV, against a bar of 0.35 and 1.42 for predicting no change", "least_change_taken_as_resolved": "0.95 eV"}}}, "warnings": ["Nothing tests how far the two crystals would react in time, or whether this interface could be grown. Other faces, endings or oxygen contents can give very different values."], "caution": "Some of these results are doubtful; see the notes after them.", "substrate": {"formula": "GeAsSe", "space_group": "Pnna", "lattice_lengths_A": [5.091, 10.189, 11.843], "face": "(001)", "cells_in_the_ending": 1, "outer_planes_before_relaxing": "As₂Se₂, Ge₃ at 1.6 Å, Ge at 1.8 Å", "on_the_relaxed_bare_face": "each element's outermost atom lies at a depth of 0.0 Å for Se, 0.3 Å for As and 1.5 Å for Ge", "hse06_gap_eV": 2.21, "r2scan_rvv10_gap_without_spin_orbit_coupling_eV": 1.83, "spin_orbit_coupling_included": true, "bare_ionisation_energy_eV": 6.01, "bare_electron_affinity_eV": 3.8}, "film": {"formula": "ZnAs", "space_group": "Pbca", "lattice_lengths_A": [5.661, 7.215, 7.531], "face": "(100)", "cells_in_the_ending": 1, "outer_planes_before_relaxing": "As₂, Zn₂ at 0.6 Å, Zn₂ at 1.0 Å, As₂ at 1.6 Å", "on_the_relaxed_bare_face": "each element's outermost atom lies at a depth of 0.0 Å for As and 1.1 Å for Zn", "note": "The lattice lengths are the unstrained crystal's, and the bare levels the strained film's.", "hse06_gap_eV": 0.91, "r2scan_rvv10_gap_without_spin_orbit_coupling_eV": 0.78, "spin_orbit_coupling_included": true, "bare_ionisation_energy_eV": 5.21, "bare_electron_affinity_eV": 4.3}, "fit": "2 cells of ZnAs(100) on 2 of GeAsSe(001), with [01-1] along [100], in 103.7 Å² and 224 atoms; the film is strained by −0.2% and −4.4% in the plane and +2.1% along its normal", "values": {"valence_offset_eV": 0.91, "conduction_offset_eV": -0.39, "work_of_separation_J_per_m2": 0.29, "shortest_distance_across_A": 3.16, "interface_dipole_eV": 0.1, "alignment": "straddling (type I), with the lower conduction edge in ZnAs and the higher valence edge in ZnAs"}, "standard_errors": {}, "definitions": {"valence_offset_eV": "The film's valence edge less the substrate's.", "conduction_offset_eV": "The film's conduction edge less the substrate's.", "work_of_separation_J_per_m2": "The energy to part the interface into two relaxed slabs, with the film still strained.", "shortest_distance_across_A": "The shortest distance between an atom of the substrate and one of the film.", "interface_dipole_eV": "How far joining raises the film's levels against the substrate's, from where a common vacuum level puts them."}, "search": ["the learned potential PET-MAD, with D3's dispersion, relaxed 32 placings, and has a work of separation of 0.30 J/m² for this one", "GeAsSe ends, before relaxing and in one cell of its face, in As₂Se₂, Ge₃ at 1.6 Å, Ge at 1.8 Å", "ZnAs ends, before relaxing and in one cell of its face, in As₂, Zn₂ at 0.6 Å, Zn₂ at 1.0 Å, As₂ at 1.6 Å"], "other_endings": [], "bonding": "shortest distance across 3.16 Å (As–As, the film's atom first); contacts within 1.17 times their covalent radii and 0.7 Å of both atoms' shortest: none", "structure": {"cell_A": [[10.182, 0.0, 0.0], [0.0, 10.189, 0.0], [0.0, 0.0, 60.48]], "symbols": "Se Se As As Ge Ge Ge Ge As As Se Se Se Se As As Ge Ge Ge Ge As As Se Se Se Se As As Ge Ge Ge Ge As As Se Se Se Se As As Ge Ge Ge Ge As As Se Se Se Se As As Ge Ge Ge Ge As As Se Se Se Se As As Ge Ge Ge Ge As As Se Se Se Se As As Ge Ge Ge Ge As As Se Se Se Se As As Ge Ge Ge Ge As As Se Se As As Zn Zn Zn Zn As As As As Zn Zn Zn Zn As As As As Zn Zn Zn Zn As As As As Zn Zn Zn Zn As As As As Zn Zn Zn Zn As As As As Zn Zn Zn Zn As As As As Zn Zn Zn Zn As As As As Zn Zn Zn Zn As As As As Zn Zn Zn Zn As As As As Zn Zn Zn Zn As As As As Zn Zn Zn Zn As As As As Zn Zn Zn Zn As As As As Zn Zn Zn Zn As As As As Zn Zn Zn Zn As As As As Zn Zn Zn Zn As As As As Zn Zn Zn Zn As As", "substrate_atoms": 96, "positions_from_the_learned_potential_A": [[4.74, 1.58, 7.35], [2.9, 8.61, 7.35], [0.4, 5.96, 7.62], [2.15, 4.23, 7.63], [3.82, 10.19, 8.83], [1.52, 7.64, 9.03], [1.03, 2.56, 9.02], [3.82, 5.1, 9.23], [0.41, 9.31, 10.43], [2.15, 0.88, 10.42], [4.72, 3.49, 10.7], [2.92, 6.7, 10.7], [0.36, 6.69, 13.33], [2.18, 3.5, 13.33], [4.69, 0.87, 13.56], [2.95, 9.32, 13.56], [1.27, 5.09, 14.81], [3.6, 2.55, 14.99], [4.04, 7.64, 14.99], [1.27, 0.0, 15.16], [4.69, 4.22, 16.42], [2.95, 5.97, 16.42], [0.36, 8.6, 16.65], [2.18, 1.59, 16.65], [4.73, 1.59, 19.25], [2.91, 8.6, 19.25], [0.4, 5.97, 19.48], [2.15, 4.22, 19.48], [3.82, 0.0, 20.73], [1.5, 7.64, 20.91], [1.05, 2.55, 20.91], [3.82, 5.09, 21.09], [0.4, 9.32, 22.34], [2.15, 0.87, 22.34], [4.73, 3.5, 22.57], [2.91, 6.69, 22.57], [0.33, 6.64, 25.14], [2.18, 3.48, 25.19], [4.67, 0.87, 25.51], [2.95, 9.29, 25.44], [1.24, 5.08, 26.66], [3.53, 2.54, 26.9], [4.04, 7.61, 26.85], [1.24, 10.13, 27.0], [4.65, 4.22, 28.3], [2.9, 5.97, 28.27], [0.36, 8.49, 28.46], [2.07, 1.56, 28.51], [9.83, 1.58, 7.35], [7.99, 8.61, 7.35], [5.49, 5.96, 7.62], [7.24, 4.23, 7.63], [8.91, 10.19, 8.83], [6.61, 7.64, 9.03], [6.12, 2.56, 9.02], [8.91, 5.1, 9.23], [5.5, 9.31, 10.43], [7.24, 0.88, 10.42], [9.81, 3.49, 10.7], [8.02, 6.7, 10.7], [5.46, 6.69, 13.33], [7.27, 3.5, 13.33], [9.78, 0.87, 13.56], [8.04, 9.32, 13.56], [6.36, 5.09, 14.81], [8.69, 2.55, 14.99], [9.13, 7.64, 14.99], [6.36, 0.0, 15.16], [9.78, 4.22, 16.42], [8.04, 5.97, 16.42], [5.46, 8.6, 16.65], [7.27, 1.59, 16.65], [9.82, 1.59, 19.25], [8.0, 8.6, 19.25], [5.49, 5.97, 19.48], [7.24, 4.22, 19.48], [8.91, 0.0, 20.73], [6.59, 7.64, 20.91], [6.14, 2.55, 20.91], [8.91, 5.09, 21.09], [5.49, 9.32, 22.34], [7.24, 0.87, 22.34], [9.82, 3.5, 22.57], [8.0, 6.69, 22.57], [5.45, 6.65, 25.19], [7.25, 3.45, 25.22], [9.74, 0.85, 25.46], [7.99, 9.3, 25.43], [6.33, 5.05, 26.68], [8.65, 2.52, 26.9], [9.09, 7.59, 26.79], [6.35, 10.15, 27.08], [9.78, 4.21, 28.28], [8.02, 5.95, 28.26], [5.47, 8.52, 28.54], [7.23, 1.57, 28.57], [9.94, 1.77, 53.13], [5.66, 0.95, 53.13], [0.56, 8.14, 52.01], [1.84, 1.76, 52.0], [8.82, 3.35, 51.7], [7.24, 10.02, 51.7], [9.68, 0.03, 51.41], [3.92, 0.69, 51.41], [1.32, 3.26, 49.99], [7.15, 2.52, 49.99], [9.86, 7.18, 49.4], [0.89, 0.88, 49.4], [9.73, 4.63, 49.03], [8.52, 0.76, 49.03], [8.19, 8.62, 48.38], [2.32, 9.39, 48.38], [9.96, 1.72, 47.14], [5.61, 0.97, 47.14], [0.88, 8.42, 46.57], [2.12, 2.09, 46.57], [8.56, 3.43, 46.11], [7.32, 9.76, 46.11], [9.66, 10.13, 45.54], [3.83, 0.69, 45.54], [1.28, 3.24, 44.25], [7.11, 2.49, 44.25], [9.86, 7.21, 43.68], [0.92, 0.89, 43.68], [9.75, 4.63, 43.22], [8.51, 0.78, 43.22], [8.16, 8.62, 42.65], [2.31, 9.37, 42.65], [9.96, 1.72, 41.36], [5.61, 0.97, 41.36], [0.88, 8.42, 40.79], [2.12, 2.09, 40.79], [8.56, 3.43, 40.33], [7.32, 9.76, 40.33], [9.66, 10.13, 39.76], [3.83, 0.69, 39.76], [1.28, 3.24, 38.47], [7.11, 2.49, 38.47], [9.86, 7.21, 37.9], [0.92, 0.89, 37.9], [9.75, 4.63, 37.44], [8.51, 0.78, 37.44], [8.16, 8.62, 36.87], [2.31, 9.37, 36.87], [9.95, 1.75, 35.63], [5.63, 0.98, 35.63], [0.88, 8.4, 35.0], [2.1, 2.09, 35.01], [8.52, 3.43, 34.59], [7.31, 9.75, 34.6], [9.69, 10.16, 34.01], [3.85, 0.7, 34.02], [1.36, 3.25, 32.6], [7.12, 2.58, 32.59], [9.8, 7.47, 32.32], [1.16, 0.82, 32.33], [9.5, 4.34, 31.96], [8.22, 0.53, 31.93], [8.24, 8.6, 30.88], [2.34, 9.47, 30.9], [4.85, 6.86, 53.13], [0.57, 6.05, 53.13], [5.65, 3.04, 52.01], [6.93, 6.86, 52.0], [3.72, 8.45, 51.7], [2.15, 4.92, 51.7], [4.59, 5.12, 51.41], [9.01, 5.79, 51.41], [6.41, 8.36, 49.99], [2.05, 7.62, 49.99], [4.77, 2.09, 49.4], [5.98, 5.97, 49.4], [4.64, 9.72, 49.03], [3.43, 5.85, 49.03], [3.09, 3.53, 48.38], [7.41, 4.29, 48.38], [4.86, 6.82, 47.14], [0.52, 6.06, 47.14], [5.97, 3.33, 46.57], [7.21, 7.19, 46.57], [3.47, 8.53, 46.11], [2.22, 4.67, 46.11], [4.57, 5.04, 45.54], [8.92, 5.79, 45.54], [6.37, 8.33, 44.25], [2.02, 7.59, 44.25], [4.77, 2.12, 43.68], [6.01, 5.98, 43.68], [4.66, 9.73, 43.22], [3.42, 5.88, 43.22], [3.06, 3.52, 42.65], [7.4, 4.27, 42.65], [4.86, 6.82, 41.36], [0.52, 6.06, 41.36], [5.97, 3.33, 40.79], [7.21, 7.19, 40.79], [3.47, 8.53, 40.33], [2.22, 4.67, 40.33], [4.57, 5.04, 39.76], [8.92, 5.79, 39.76], [6.37, 8.33, 38.47], [2.02, 7.59, 38.47], [4.77, 2.12, 37.9], [6.01, 5.98, 37.9], [4.66, 9.73, 37.44], [3.42, 5.88, 37.44], [3.06, 3.52, 36.87], [7.4, 4.27, 36.87], [4.87, 6.84, 35.63], [0.54, 6.07, 35.63], [5.97, 3.31, 35.01], [7.19, 7.19, 35.0], [3.43, 8.52, 34.6], [2.21, 4.64, 34.6], [4.59, 5.07, 34.02], [8.95, 5.81, 34.01], [6.49, 8.35, 32.59], [2.04, 7.7, 32.59], [4.7, 2.35, 32.33], [6.24, 5.92, 32.33], [4.45, 9.44, 31.96], [3.14, 5.66, 31.98], [3.15, 3.54, 30.93], [7.37, 4.35, 30.91]], "relaxed_positions_A": [[4.74, 1.58, 7.35], [2.9, 8.61, 7.35], [0.4, 5.96, 7.62], [2.15, 4.23, 7.63], [3.82, 10.19, 8.83], [1.52, 7.64, 9.03], [1.03, 2.56, 9.02], [3.82, 5.1, 9.23], [0.41, 9.31, 10.43], [2.15, 0.88, 10.42], [4.72, 3.49, 10.7], [2.92, 6.7, 10.7], [0.36, 6.69, 13.33], [2.18, 3.5, 13.33], [4.69, 0.87, 13.56], [2.95, 9.32, 13.56], [1.27, 5.09, 14.81], [3.6, 2.55, 14.99], [4.04, 7.64, 14.99], [1.27, 0.0, 15.16], [4.69, 4.22, 16.42], [2.95, 5.97, 16.42], [0.36, 8.6, 16.65], [2.18, 1.59, 16.65], [4.73, 1.59, 19.25], [2.91, 8.6, 19.25], [0.4, 5.97, 19.48], [2.15, 4.22, 19.48], [3.82, 0.0, 20.73], [1.5, 7.64, 20.91], [1.05, 2.55, 20.91], [3.82, 5.09, 21.09], [0.4, 9.32, 22.34], [2.15, 0.87, 22.34], [4.73, 3.5, 22.57], [2.91, 6.69, 22.57], [0.34, 6.65, 25.11], [2.18, 3.47, 25.17], [4.68, 0.85, 25.48], [2.95, 9.29, 25.41], [1.24, 5.08, 26.61], [3.55, 2.53, 26.87], [4.02, 7.61, 26.83], [1.25, 10.13, 26.99], [4.66, 4.22, 28.25], [2.9, 5.95, 28.24], [0.36, 8.49, 28.44], [2.08, 1.57, 28.49], [9.83, 1.58, 7.35], [7.99, 8.61, 7.35], [5.49, 5.96, 7.62], [7.24, 4.23, 7.63], [8.91, 10.19, 8.83], [6.61, 7.64, 9.03], [6.12, 2.56, 9.02], [8.91, 5.1, 9.23], [5.5, 9.31, 10.43], [7.24, 0.88, 10.42], [9.81, 3.49, 10.7], [8.02, 6.7, 10.7], [5.46, 6.69, 13.33], [7.27, 3.5, 13.33], [9.78, 0.87, 13.56], [8.04, 9.32, 13.56], [6.36, 5.09, 14.81], [8.69, 2.55, 14.99], [9.13, 7.64, 14.99], [6.36, 0.0, 15.16], [9.78, 4.22, 16.42], [8.04, 5.97, 16.42], [5.46, 8.6, 16.65], [7.27, 1.59, 16.65], [9.82, 1.59, 19.25], [8.0, 8.6, 19.25], [5.49, 5.97, 19.48], [7.24, 4.22, 19.48], [8.91, 0.0, 20.73], [6.59, 7.64, 20.91], [6.14, 2.55, 20.91], [8.91, 5.09, 21.09], [5.49, 9.32, 22.34], [7.24, 0.87, 22.34], [9.82, 3.5, 22.57], [8.0, 6.69, 22.57], [5.45, 6.67, 25.17], [7.26, 3.44, 25.18], [9.74, 0.84, 25.43], [7.98, 9.3, 25.41], [6.33, 5.05, 26.64], [8.66, 2.51, 26.87], [9.1, 7.59, 26.77], [6.36, 10.14, 27.07], [9.78, 4.22, 28.24], [8.01, 5.94, 28.22], [5.44, 8.52, 28.52], [7.24, 1.57, 28.55], [9.95, 1.78, 53.19], [5.67, 0.96, 53.19], [0.57, 8.15, 52.07], [1.85, 1.77, 52.06], [8.82, 3.36, 51.76], [7.25, 10.03, 51.76], [9.69, 0.04, 51.47], [3.93, 0.7, 51.48], [1.33, 3.27, 50.05], [7.15, 2.53, 50.05], [9.87, 7.19, 49.46], [0.9, 0.89, 49.46], [9.74, 4.64, 49.09], [8.53, 0.77, 49.09], [8.19, 8.63, 48.44], [2.33, 9.4, 48.44], [9.96, 1.73, 47.2], [5.62, 0.98, 47.2], [0.89, 8.43, 46.63], [2.13, 2.1, 46.63], [8.57, 3.44, 46.17], [7.32, 9.77, 46.17], [9.67, 10.14, 45.6], [3.84, 0.7, 45.6], [1.29, 3.25, 44.31], [7.12, 2.5, 44.31], [9.87, 7.22, 43.74], [0.93, 0.9, 43.74], [9.76, 4.64, 43.28], [8.52, 0.79, 43.28], [8.16, 8.63, 42.71], [2.32, 9.38, 42.71], [9.96, 1.73, 41.42], [5.62, 0.98, 41.42], [0.89, 8.43, 40.85], [2.13, 2.1, 40.85], [8.57, 3.44, 40.39], [7.32, 9.77, 40.39], [9.67, 10.14, 39.82], [3.84, 0.7, 39.82], [1.29, 3.25, 38.53], [7.12, 2.5, 38.53], [9.87, 7.22, 37.97], [0.93, 0.9, 37.96], [9.76, 4.64, 37.5], [8.52, 0.79, 37.5], [8.16, 8.63, 36.94], [2.32, 9.38, 36.93], [9.94, 1.76, 35.67], [5.65, 0.97, 35.68], [0.9, 8.4, 35.07], [2.09, 2.11, 35.08], [8.52, 3.42, 34.58], [7.31, 9.74, 34.59], [9.71, 10.15, 34.07], [3.84, 0.73, 34.09], [1.34, 3.25, 32.61], [7.13, 2.55, 32.61], [9.77, 7.46, 32.34], [1.15, 0.8, 32.35], [9.51, 4.42, 31.98], [8.3, 0.55, 31.96], [8.23, 8.61, 30.89], [2.35, 9.46, 30.92], [4.86, 6.87, 53.19], [0.58, 6.06, 53.19], [5.66, 3.05, 52.07], [6.94, 6.87, 52.06], [3.73, 8.45, 51.76], [2.16, 4.93, 51.76], [4.6, 5.13, 51.47], [9.02, 5.8, 51.48], [6.42, 8.36, 50.05], [2.06, 7.63, 50.05], [4.77, 2.1, 49.46], [5.99, 5.98, 49.46], [4.65, 9.73, 49.09], [3.44, 5.86, 49.09], [3.1, 3.54, 48.44], [7.42, 4.3, 48.44], [4.87, 6.82, 47.2], [0.53, 6.07, 47.2], [5.98, 3.34, 46.63], [7.22, 7.19, 46.63], [3.48, 8.54, 46.17], [2.23, 4.68, 46.17], [4.58, 5.05, 45.6], [8.93, 5.79, 45.6], [6.38, 8.34, 44.31], [2.03, 7.6, 44.31], [4.77, 2.13, 43.74], [6.02, 5.99, 43.74], [4.67, 9.74, 43.28], [3.43, 5.89, 43.28], [3.07, 3.53, 42.71], [7.41, 4.28, 42.71], [4.87, 6.82, 41.42], [0.53, 6.07, 41.42], [5.98, 3.34, 40.85], [7.22, 7.19, 40.85], [3.48, 8.54, 40.39], [2.23, 4.68, 40.39], [4.58, 5.05, 39.82], [8.93, 5.79, 39.82], [6.38, 8.34, 38.53], [2.03, 7.6, 38.53], [4.77, 2.13, 37.97], [6.02, 5.99, 37.96], [4.67, 9.74, 37.5], [3.43, 5.89, 37.5], [3.07, 3.53, 36.94], [7.41, 4.28, 36.93], [4.85, 6.86, 35.67], [0.55, 6.06, 35.67], [5.99, 3.3, 35.08], [7.18, 7.21, 35.07], [3.43, 8.51, 34.58], [2.2, 4.64, 34.59], [4.61, 5.05, 34.09], [8.93, 5.83, 34.08], [6.47, 8.34, 32.6], [2.04, 7.68, 32.6], [4.69, 2.33, 32.36], [6.22, 5.9, 32.35], [4.46, 9.52, 31.98], [3.2, 5.67, 32.01], [3.15, 3.54, 30.95], [7.38, 4.35, 30.93]], "largest_force_eV_per_A": 0.018}, "notes_on_the_results": {"warnings": ["The comparison with measurements had no search of the whole zone, and took every spin–orbit shift from r²SCAN, so it doesn't test how the edges of GeAsSe and ZnAs are found here."]}, "run_times": ["structure search with the learned potential PET-MAD and D3 (224 atoms): 362 s on 16 vCPUs (Intel Xeon).", "r²SCAN+rVV10 potentials and edges of a bulk crystal in our DFT code, 2 runs (16 to 24 atoms): 7 to 32 s each on 16 vCPUs (AMD EPYC, Intel Xeon).", "HSE06 band edges of a bulk crystal in our DFT code (24 atoms): 33 s on 60 vCPUs (Intel Xeon).", "HSE06 band edges of a bulk crystal in our DFT code (16 atoms): 13 s on 16 vCPUs (AMD EPYC).", "r²SCAN+rVV10 relaxation of a slab in our DFT code, 3 runs (96 to 224 atoms): 205 to 1,081 s each on 16 vCPUs (AMD EPYC, Intel Xeon).", "r²SCAN+rVV10 single point of a slab in our DFT code, 3 runs (96 to 224 atoms): 43 to 395 s each on 16 vCPUs (AMD EPYC, Intel Xeon).", "HSE06 band edges of GeAsSe, at listed points and over the zone, in our DFT code (24 atoms): 42 s on 16 vCPUs (Intel Xeon).", "HSE06 band edges of ZnAs, at listed points and over the zone, in our DFT code (16 atoms): 15 s on 16 vCPUs (AMD EPYC)."]}